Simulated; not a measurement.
{"property": "nucleation of a metal on a surface: a small cluster, flat against heaped", "metal": "Ru", "atoms": 3, "substrate": "bare ZrN(100)", "series": ["Ru clusters on bare ZrN(100), by the number of atoms", "Clusters of 3 atoms on bare ZrN(100), by the metal", "Clusters of 3 Ru atoms, by the substrate"], "slab": "The slab was cut from the bulk crystal, with 4 atomic layers. The lowest 2 are held at the bulk's places. Its cell has 104 atoms. ", "method": "Plane-wave PAW DFT, with a dipole correction, a 3×3 k-mesh and 0.15 eV of Gaussian smearing, from which the energies are extrapolated to none. r²SCAN+rVV10 (cutoff 510 eV) chose the structures. RPBE (510 eV) and PBEsol (510 eV) relaxed those again wherever they give a value, with no wider search. All are on r²SCAN+rVV10's lattice. In the DFT code each final energy had a search for lower electronic states with collinear spins, which doesn't try every magnetic order. There is no spin–orbit, zero-point or thermal term, and no vibrations were calculated. The free atom is in each method's lowest state, which needn't be the real atom's.", "search": "The learned potentials PET-MAD-S v1.6.0 and PET-OMat-S v1.0.0 (with D3) and a third one relaxed 370 random, grown and altered starts, and any that split or came within 4.3 Å of its periodic image was dropped. r²SCAN+rVV10 at 450 eV on a 2×2 k-mesh shifted off Γ began to relax 13 of their low structures, and went on with 4, of which 2 had the full settings. A potential also chose some of the relaxations' steps, but every structure here ends on DFT's own forces (at most 0.06 eV/Å, or 0.08 in the other relaxed methods).", "definitions": "A cluster is heaped if an atom sits on top of others, or stands over 1.2 Å above one and clearly further from the slab, so an upright one counts. Any other is called flat, and can be tilted, puckered or even three-dimensional. Either may be a saddle. One under which a bond of the slab has parted counts apart, as reacted. Reactions, alloying and defects weren't searched for. But for their difference, the energies are of the lower of flat and heaped, and a positive binding is a gain.", "known_errors": "This method missed our own marks against measurements. In r²SCAN+rVV10, dimers' binding on metals had a median error of 47% (0.09 eV; always guessing the measured median gives 34%), too strong in 6 of 14, with the right sign in 10 of 11 changes over 0.1 eV. Lone atoms' binding, nearly all on metals, had a median error of 26% (0.53 eV; always guessing the measured median gives 15%), too strong in 21 of 26, with the right sign in 48 of 62 changes over 0.1 eV. Whether the flat cluster of six is the lower gave the observed wetting in 50 of 59 pairs, and wrongly said 'wets' in 9 and 'does not wet' in 0, while guessing that metals alone are wetted gets 50. No nitride, silica or passivated face was among these. A search of twice the effort from another seed, on 25 random pairs of this sort, ended over 0.1 eV lower for 8 of 129 structures and as much higher for 1 (by at most 1.2 eV, or 11% of that one's binding against free atoms). It found 6 forms that the first hadn't, and missed 3. With a denser mesh (and a metal one layer thicker) or a wider sheet, the binding per atom of 12 clusters of four against free atoms moved by at most 0.09 eV (2%). Heaped less flat moved by at most 0.11 eV (10% of its mean size), but for one case whose new search missed the lowest heap, by 2.0 eV.", "doubts": ["Some of these results are doubtful; see the notes after them."], "energies_eV": {"heaped less flat, for the whole cluster (positive if flat is lower)": {"r²SCAN+rVV10": 0.9, "RPBE": 0.64, "PBEsol": 1.13}, "binding per atom, against lone adatoms": {"r²SCAN+rVV10": 0.47, "RPBE": 0.41, "PBEsol": 0.54}, "binding of the last atom, against a lone adatom": {"r²SCAN+rVV10": 0.76, "RPBE": 0.7, "PBEsol": 0.91}, "energy per atom over the bulk metal": {"r²SCAN+rVV10": 1.67, "RPBE": 1.59, "PBEsol": 1.86}, "binding per atom, against free atoms": {"r²SCAN+rVV10": 5.0, "RPBE": 4.39, "PBEsol": 5.91}}, "agreement_on_the_sign": {"heaped less flat, for the whole cluster (positive if flat is lower)": "all 3 methods agree", "binding per atom, against lone adatoms": "all 3 methods agree"}, "structures_in_r²SCAN+rVV10": {"surface_cell_ang": [[11.67, 0.0], [0.0, 11.67]], "flat": {"shape": "a line", "raised_atoms": 0, "distances_between_neighbours_ang": [2.73, 2.73], "each_atom's_nearest_in_the_slab_ang": ["N 1.94", "N 1.97", "N 1.97"], "heights_over_the_clean_slab's_highest_atom_but_H_ang": [1.7, 1.69, 1.69], "largest_move_of_a_slab_atom_but_H_ang": 0.24, "bader_charge_e": -1.72, "atoms'_Hirshfeld_moments_muB": [0.0, 0.0, 0.0], "moment_of_the_cell_muB": 0.0, "work_function_eV": 3.17, "binding_within_the_cluster_lifted_off_and_frozen_eV": 3.3, "binding_of_that_frozen_cluster_to_the_slab_eV": 11.71, "distance_to_its_periodic_image_ang": 7.7, "atoms_from_its_middle_ang": ["Ru 0.00 0.00 0.00", "Ru 2.28 -1.51 0.00", "Ru -2.28 1.51 0.00"], "nearest_slab_atoms_ang": ["N 0.00 0.00 -1.93", "N 2.71 -1.81 -1.90", "N -2.71 1.81 -1.90", "Zr 2.27 0.49 -1.66", "Zr -2.27 -0.49 -1.66", "Zr -0.43 2.28 -1.67", "Zr 0.43 -2.28 -1.67", "Zr 4.94 -1.36 -1.75", "Zr -4.94 1.36 -1.75", "Zr -3.15 4.05 -1.76", "Zr 3.15 -4.05 -1.76"]}, "heaped": {"shape": "planar", "raised_atoms": 1, "distances_between_neighbours_ang": [2.35, 2.35, 2.78], "each_atom's_nearest_in_the_slab_ang": ["Zr 3.94", "N 2.01", "N 2.01"], "heights_over_the_clean_slab's_highest_atom_but_H_ang": [3.64, 1.74, 1.74], "largest_move_of_a_slab_atom_but_H_ang": 0.25, "bader_charge_e": -1.42, "atoms'_Hirshfeld_moments_muB": [2.0, 0.5, 0.5], "moment_of_the_cell_muB": 2.4, "work_function_eV": 3.34, "binding_within_the_cluster_lifted_off_and_frozen_eV": 6.14, "binding_of_that_frozen_cluster_to_the_slab_eV": 7.96, "distance_to_its_periodic_image_ang": 9.5, "atoms_from_its_middle_ang": ["Ru -0.02 0.01 1.26", "Ru -0.76 -1.17 -0.63", "Ru 0.78 1.15 -0.63"], "nearest_slab_atoms_ang": ["N 0.92 1.36 -2.62", "N -0.90 -1.38 -2.62", "Zr -1.36 0.91 -2.33", "Zr 1.39 -0.93 -2.33", "Zr 0.46 3.57 -2.38", "Zr -3.12 -1.81 -2.38", "Zr -0.44 -3.59 -2.38", "Zr 3.15 1.79 -2.38"]}}, "lone_adatom": {"binding_against_the_free_atom_eV": {"r²SCAN+rVV10": 4.54, "RPBE": 3.98, "PBEsol": 5.37}, "in_r²SCAN+rVV10": {"each_atom's_nearest_in_the_slab_ang": ["N 1.93"], "heights_over_the_clean_slab's_highest_atom_but_H_ang": [1.65], "largest_move_of_a_slab_atom_but_H_ang": 0.29, "bader_charge_e": -0.79, "atoms'_Hirshfeld_moments_muB": [0.0], "moment_of_the_cell_muB": 0.0, "work_function_eV": 2.52}}, "free_atom's_unpaired_electrons": {"r²SCAN+rVV10": 4.0, "RPBE": 4.0, "PBEsol": 4.0}, "bulk_metal_cohesive_energy_eV": {"r²SCAN+rVV10": 6.67, "RPBE": 5.98, "PBEsol": 7.77}, "clean_slab_in_r²SCAN+rVV10": {"work_function_eV": 2.29}, "other_runs": "Those of the lone adatom, the clean slab and the other references are in this pair's record of two atoms, and each smaller cluster's in its own.", "notes_on_the_results": {"doubts": ["The program questioned the state or energy of the heaped cluster of 2 in r²SCAN+rVV10 (density_in_vacuum), the heaped cluster of 2 in RPBE (density_in_vacuum), the heaped cluster in r²SCAN+rVV10 (density_in_vacuum) and the heaped cluster in RPBE (density_in_vacuum)."]}, "run_times": ["relaxations with a learned potential, and not DFT, 3 runs (107 atoms): 1 to 11 s each on one shared H100.", "search for a cluster's structures on the learned potential PET-MAD-S v1.6.0 (107 atoms): 514 s on 8 vCPUs (AMD EPYC).", "search for a cluster's structures on the learned potential PET-OMat-S v1.0.0 (107 atoms): 416 s on 8 vCPUs (AMD EPYC).", "r²SCAN+rVV10 points of a first look at a cluster, in the DFT code, 5 runs (107 atoms): 152 to 465 s each on 16 vCPUs (AMD EPYC, Intel Xeon).", "r²SCAN+rVV10 points of a first look at a cluster (first steps chosen on PET-MAD-S v1.6.0, corrected to them), in the DFT code, 4 runs (107 atoms): 179 to 327 s each on 16 vCPUs (AMD EPYC, Intel Xeon).", "r²SCAN+rVV10 points of a first look at a cluster (first steps chosen on PET-OMat-S v1.0.0, corrected to them), in the DFT code, 4 runs (107 atoms): 258 to 475 s each on 16 vCPUs (AMD EPYC, Intel Xeon).", "r²SCAN+rVV10 points that relax a cluster (first steps chosen on PET-OMat-S v1.0.0, corrected to them), in the DFT code (107 atoms): 498 s on 16 vCPUs (Intel Xeon).", "r²SCAN+rVV10 points that relax a cluster (first steps chosen on PET-MAD-S v1.6.0, corrected to them), in the DFT code, 2 runs (107 atoms): 385 to 645 s each on 16 vCPUs (AMD EPYC, Intel Xeon).", "r²SCAN+rVV10 points that relax a cluster, with the search for lower states (first steps chosen on PET-MAD-S v1.6.0, corrected to them), in the DFT code, 2 runs (107 atoms): 1,017 to 1,148 s each on 32 vCPUs (AMD EPYC, Intel Xeon).", "RPBE points that relax a cluster, with the search for lower states (first steps chosen on PET-MAD-S v1.6.0, corrected to them), in the DFT code, 2 runs (107 atoms): 253 to 398 s each on 32 vCPUs (AMD EPYC).", "PBEsol points that relax a cluster, with the search for lower states (first steps chosen on PET-MAD-S v1.6.0, corrected to them), in the DFT code, 2 runs (107 atoms): 300 to 310 s each on 32 vCPUs (AMD EPYC).", "r²SCAN+rVV10 single points of a cluster lifted off its slab, with the search for lower states, in the DFT code, 2 runs (3 atoms): 170 to 1,165 s each on 8 vCPUs (AMD EPYC, Intel Xeon)."]}